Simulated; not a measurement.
{"formula": "SbTeAt", "space_group": "P3m1", "property": "Bader charges", "method": {"name": "r²SCAN+rVV10, with Bader's analysis of the density", "program": "our DFT code", "known_error": "In our tests on over 100 crystals, our DFT code's and VASP's mean charges of an element differed by 0.01 e in the median, and by about 0.3 e at most, in perchlorates, where our DFT code's match a calculation with all the electrons."}, "notes": ["A Bader charge is not an oxidation state: in a salt it's usually smaller, and in an alloy it also counts how the atoms share the space.", "Our own script averages the atoms' charges, and gives any maximum of the density on a bond between two like atoms of a non-metal or metalloid to those atoms.", "The values leave out spin–orbit coupling.", "The remaining notes are on the crystal's structure and ground state.", "Nearly all the compounds of At from which the hull is built are copies of like elements' compounds, so a missing competing phase is likelier than usual.", "Spin–orbit coupling, left out unless a result names it, is strong in At. In our r²SCAN tests it raised four astatides' formation energies by 0.2 eV per At atom, lowered KAtF₄'s by as much, and narrowed the astatides' gaps by up to 0.9 eV.", "The ground state's two gaps alone don't show whether spin–orbit coupling has inverted the bands.", "Without spin–orbit coupling, a narrow gap in r²SCAN+rVV10 of a compound of Sb, Te, Hg or Tl can be too wide as well as too narrow.", "With spin–orbit coupling a gap in r²SCAN+rVV10 is usually too narrow, unless the bands are inverted, so it needn't be nearer the real one than the gap without."], "values": {"mean_charges_e": {"Sb": 0.67, "Te": -0.36, "At": -0.31}, "mean_basin_volumes_Å3": {"Sb": 26.0, "Te": 40.7, "At": 45.5}}, "structure": {"cell": {"a": 4.299, "c": 7.007}, "sites": [["Sb", "1a", 0, 0, 0], ["Te", "1b", "1/3", "2/3", 0.2365], ["At", "1c", "2/3", "1/3", 0.6934]], "relaxed_in": "r²SCAN+rVV10", "starting_structure": "a guess, made by putting other elements into another crystal's structure, with its cell estimated from like compounds, by learned potentials and a fit to DFT's volumes"}, "ground_state": {"method": "r²SCAN+rVV10", "program": "our DFT code", "energy_above_hull_meV_per_atom": 0, "magnetic_order": "none"}, "run_times": {"this_property": ["Our DFT code, r²SCAN+rVV10 single point with Bader charges (3 atoms, 450 k-points): 20 s on 4 vCPUs (Intel Xeon)."]}}